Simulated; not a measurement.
{"formula": "ScNb6Cl18", "space_group": "R-3", "property": "Bader charges", "method": {"name": "r²SCAN+rVV10, with Bader's analysis of the density", "program": "our DFT code", "known_error": "In our tests on over 100 crystals, our DFT code's and VASP's mean charges of an element differed by 0.01 e in the median, and by about 0.3 e at most, in perchlorates, where our DFT code's match a calculation with all the electrons."}, "notes": ["Sites are numbered by element in the order of the structure's list, and are given only where an element's atoms differ by 0.05 e or more.", "A Bader charge is not an oxidation state: in a salt it's usually smaller, and in an alloy it also counts how the atoms share the space.", "Our own script averages the atoms' charges, and gives any maximum of the density on a bond between two like atoms of a non-metal or metalloid to those atoms.", "The remaining notes are on the crystal's structure and ground state.", "r²SCAN+rVV10 can choose the wrong magnetic order, or give one to a crystal that really has none."], "caution": "The crystal's structure or ground state is in some doubt; see the notes after the results.", "structure": {"cell": {"a": 9.166, "c": 24.938}, "sites": [["Sc", "3a", 0, 0, 0], ["Nb", "18f", 0.0449, 0.204, 0.5483], ["Cl", "18f", 0.0311, 0.2375, 0.9425], ["Cl", "18f", 0.0491, 0.2447, 0.1678], ["Cl", "18f", 0.0514, 0.2363, 0.3884]], "relaxed_in": "r²SCAN+rVV10", "starting_structure": "a guess, made by putting other elements into another crystal's structure, and relaxing or resizing it with learned potentials"}, "values": {"mean_charges_e": {"Sc": 2.03, "Nb": 1.46, "Cl": -0.6}, "charges_of_unlike_sites_e": {"Cl1": -0.67, "Cl2": -0.56, "Cl3": -0.56}, "mean_basin_volumes_Å3": {"Sc": 9.8, "Nb": 13.6, "Cl": 26.8}}, "ground_state": {"method": "r²SCAN+rVV10", "program": "our DFT code", "energy_above_hull_meV_per_atom": 5, "magnetic_order": "ferromagnetic", "kind_of_order_is_decided_in_this_method": false}, "notes_on_the_results": {"notes": ["The basins leave out 5% of the cell, where the density is under 0.001 electrons per bohr³.", "The remaining notes are on the crystal's structure and ground state.", "In r²SCAN+rVV10, a gap as narrow as this crystal's is often half the real one, or less."]}, "run_times": {"this_property": ["Our DFT code, r²SCAN+rVV10 single point with Bader charges (25 atoms, 4×4×4 k-mesh, spin-polarised): 78 s on 16 vCPUs (Intel Xeon)."]}}